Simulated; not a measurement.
{"material": "P-3m1 Ge₂Sb₂Te₅(0001) on P6₃mc CdSe(10-10)", "family": "junctions of semiconductors and insulators", "design": {"substrate": "CdSe", "film": "Ge2Sb2Te5", "fit": 1}, "method": "One abrupt interface between two stoichiometric slabs in vacuum, at 0 K, with the film strained to the substrate. Indices are on the axes of each space group's standard setting. Each crystal was relaxed beforehand in r²SCAN+rVV10 in VASP. The learned potential PET-MAD ranked its faces and endings, and with D3 chose the arrangement, and but for magnetic metals and some other magnets set the film's thinning and inner displacements and each slab's far face, which DFT holds as they are. r²SCAN+rVV10 in our DFT code (PAW, 480 eV, dipole correction) relaxed up to 6 Å on each side of the interface, and the same atoms of each slab alone, for up to three pairs of endings. The values are those of the pair with the highest work of separation less the cost of its two cuts, which is the potential's less what the bare slabs gain in DFT. Band edges are those of the unstrained bulk crystals in HSE06, plus any spin–orbit shift from r²SCAN in VASP, lined up by the atoms' potentials in each slab's middle, and followed to the interface along any field there.", "check_against_measurements": {"summary": "The valence offsets were compared with published measurements on 103 pairs, whatever face was measured, and the conduction offsets on 40, many of them derived from measured gaps. They were 0.91 and 0.93 eV off (root mean square). Half of the valence offsets were within 0.38 eV, but 19 missed by over 1 eV, and the worst by 3.9 eV. Sorted afterwards, those with a face that is said to be made neutral by a partly filled plane, or with a warning of a field, did no better than predicting no change, and those with a gap of over 6 eV were about 1.2 eV off. The work and the dipole are unchecked. About a fifth of the library was added after this comparison: most of its magnets, ordered alloys and semimetals, every crystal of over 24 atoms, and those with Pr, Nd or a noble gas.", "properties": {"valence offset": {"bar": "missed, with a mean error in a change of 0.92 eV, against a bar of 0.35 and 1.76 for predicting no change", "least_change_taken_as_resolved": "0.95 eV"}, "conduction offset": {"bar": "missed, with a mean error in a change of 0.70 eV, against a bar of 0.35 and 1.42 for predicting no change", "least_change_taken_as_resolved": "0.95 eV"}}}, "warnings": ["Spin–orbit coupling may close or invert Ge₂Sb₂Te₅'s gap, which these edges don't allow for, so they may be out by a few tenths of an eV.", "Ge₂Sb₂Te₅ is a small ordered cell, which stands for a crystal whose mixed atoms are usually disordered. Its gap and band edges may differ from a random one's by a few tenths of an eV.", "Nothing tests how far the two crystals would react in time, or whether this interface could be grown. Other faces, endings or oxygen contents can give very different values."], "substrate": {"formula": "CdSe", "space_group": "P6_3mc", "lattice_lengths_A": [4.328, 4.328, 7.049], "face": "(10-10)", "cells_in_the_ending": 1, "outer_planes_before_relaxing": "CdSe, CdSe at 1.2 Å", "on_the_relaxed_bare_face": "each element's outermost atom lies at a depth of 0.0 Å for Se and 0.8 Å for Cd", "hse06_gap_eV": 1.46, "r2scan_rvv10_gap_without_spin_orbit_coupling_eV": 1.08, "spin_orbit_coupling_included": true, "bare_ionisation_energy_eV": 6.23, "bare_electron_affinity_eV": 4.77}, "film": {"formula": "Ge2Sb2Te5", "space_group": "P-3m1", "lattice_lengths_A": [4.243, 4.243, 17.33], "face": "(0001)", "cells_in_the_ending": 1, "outer_planes_before_relaxing": "Te, Sb at 1.7 Å", "on_the_relaxed_bare_face": "each element's outermost atom lies at a depth of 0.0 Å for Te, 1.7 Å for Sb and 5.4 Å for Ge", "note": "The lattice lengths are the unstrained crystal's, and the bare levels the strained film's.", "hse06_gap_eV": 0.33, "r2scan_rvv10_gap_without_spin_orbit_coupling_eV": 0.37, "spin_orbit_coupling_included": true, "bare_ionisation_energy_eV": 4.66, "bare_electron_affinity_eV": 4.32}, "fit": "2 cells of Ge₂Sb₂Te₅(0001) on 1 of CdSe(10-10), with [11-20] along [1-210], in 30.5 Å² and 60 atoms; the film is strained by +2.0% and −4.1% in the plane and +1.4% along its normal", "values": {"valence_offset_eV": 0.89, "conduction_offset_eV": -0.24, "work_of_separation_J_per_m2": 0.35, "shortest_distance_across_A": 3.16, "interface_dipole_eV": -0.69, "alignment": "straddling (type I), with the lower conduction edge in Ge₂Sb₂Te₅ and the higher valence edge in Ge₂Sb₂Te₅"}, "standard_errors": {}, "definitions": {"valence_offset_eV": "The film's valence edge less the substrate's.", "conduction_offset_eV": "The film's conduction edge less the substrate's.", "work_of_separation_J_per_m2": "The energy to part the interface into two relaxed slabs, with the film still strained.", "shortest_distance_across_A": "The shortest distance between an atom of the substrate and one of the film.", "interface_dipole_eV": "How far joining raises the film's levels against the substrate's, from where a common vacuum level puts them."}, "search": ["the learned potential PET-MAD, with D3's dispersion, relaxed 32 placings, and has a work of separation of 0.37 J/m² for this one", "CdSe ends, before relaxing and in one cell of its face, in CdSe, CdSe at 1.2 Å", "Ge₂Sb₂Te₅ ends, before relaxing and in one cell of its face, in Te, Sb at 1.7 Å"], "other_endings": [], "bonding": "shortest distance across 3.16 Å (Te–Cd, the film's atom first); contacts within 1.17 times their covalent radii and 0.7 Å of both atoms' shortest: Te–Cd 3.3 per nm² at 3.16 Å", "structure": {"cell_A": [[4.328, 0.0, 0.0], [0.0, 7.049, 0.0], [0.0, 0.0, 69.12]], "symbols": "Cd Se Cd Se Cd Se Cd Se Cd Se Cd Se Cd Se Cd Se Cd Se Cd Se Cd Se Cd Se Te Sb Te Ge Te Ge Te Sb Te Te Sb Te Ge Te Ge Te Sb Te Te Sb Te Ge Te Ge Te Sb Te Te Sb Te Ge Te Ge Te Sb Te", "substrate_atoms": 24, "positions_from_the_learned_potential_A": [[2.17, 6.54, 8.02], [2.16, 4.15, 7.19], [0.0, 3.52, 8.53], [0.0, 0.8, 8.65], [0.0, 7.0, 11.17], [4.33, 4.35, 11.09], [2.16, 3.52, 12.37], [2.16, 0.87, 12.37], [2.16, 7.05, 14.86], [2.16, 4.39, 14.86], [0.0, 3.52, 16.11], [0.0, 0.87, 16.11], [4.33, 7.05, 18.61], [4.33, 4.39, 18.61], [2.16, 3.52, 19.86], [2.16, 0.87, 19.86], [2.16, 7.05, 22.36], [2.16, 4.39, 22.36], [0.0, 3.52, 23.6], [4.33, 0.87, 23.59], [0.02, 0.05, 26.08], [0.02, 4.39, 26.12], [2.19, 3.28, 27.12], [2.18, 0.72, 27.42], [0.01, 3.12, 61.93], [2.14, 1.99, 60.21], [2.17, 4.41, 58.17], [4.29, 3.3, 56.5], [2.18, 2.14, 54.76], [2.12, 4.49, 53.02], [0.01, 3.34, 51.34], [2.14, 2.18, 49.28], [2.16, 4.57, 47.56], [4.33, 3.24, 44.39], [2.14, 2.1, 42.67], [2.17, 4.46, 40.61], [4.29, 3.3, 38.93], [2.18, 2.14, 37.19], [2.12, 4.49, 35.45], [0.01, 3.41, 33.83], [2.15, 2.28, 31.74], [2.17, 4.64, 29.95], [2.17, 6.64, 61.93], [4.3, 5.51, 60.21], [0.01, 0.88, 58.17], [2.12, 6.83, 56.5], [0.01, 5.66, 54.76], [4.29, 0.97, 53.02], [2.17, 6.87, 51.34], [4.3, 5.7, 49.28], [0.0, 1.04, 47.56], [2.16, 6.76, 44.39], [4.3, 5.62, 42.67], [0.0, 0.94, 40.61], [2.12, 6.83, 38.93], [0.01, 5.66, 37.19], [4.29, 0.97, 35.45], [2.17, 6.9, 33.74], [4.3, 5.8, 31.73], [0.0, 1.19, 30.08]], "relaxed_positions_A": [[2.17, 6.54, 8.02], [2.16, 4.15, 7.19], [0.0, 3.52, 8.53], [0.0, 0.8, 8.65], [0.0, 7.0, 11.17], [4.33, 4.35, 11.09], [2.16, 3.52, 12.37], [2.16, 0.87, 12.37], [2.16, 7.05, 14.86], [2.16, 4.39, 14.86], [0.0, 3.52, 16.11], [0.0, 0.87, 16.11], [4.33, 7.05, 18.61], [4.33, 4.39, 18.61], [2.16, 3.52, 19.86], [2.16, 0.87, 19.86], [2.16, 7.05, 22.36], [2.16, 4.39, 22.36], [0.0, 3.52, 23.6], [4.33, 0.87, 23.58], [0.02, 0.05, 26.09], [0.03, 4.39, 26.11], [2.19, 3.27, 27.09], [2.18, 0.71, 27.41], [-0.01, 3.1, 61.97], [2.12, 1.98, 60.24], [2.16, 4.39, 58.21], [4.27, 3.29, 56.53], [2.16, 2.13, 54.79], [2.11, 4.48, 53.05], [-0.01, 3.33, 51.37], [2.12, 2.17, 49.32], [2.15, 4.56, 47.59], [4.31, 3.23, 44.42], [2.12, 2.09, 42.7], [2.15, 4.45, 40.65], [4.27, 3.29, 38.97], [2.16, 2.13, 37.22], [2.11, 4.48, 35.48], [-0.0, 3.4, 33.84], [2.14, 2.3, 31.77], [2.17, 4.66, 29.94], [2.15, 6.63, 61.97], [4.28, 5.5, 60.24], [-0.01, 0.87, 58.21], [2.1, 6.82, 56.53], [-0.0, 5.65, 54.79], [4.27, 0.96, 53.05], [2.15, 6.86, 51.37], [4.28, 5.69, 49.32], [-0.02, 1.03, 47.59], [2.15, 6.75, 44.42], [4.28, 5.61, 42.7], [-0.01, 0.93, 40.65], [2.1, 6.82, 38.97], [-0.0, 5.65, 37.22], [4.27, 0.96, 35.48], [2.17, 6.89, 33.72], [4.29, 5.81, 31.73], [-0.0, 1.2, 30.09]], "largest_force_eV_per_A": 0.026}, "run_times": ["structure search with the learned potential PET-MAD and D3 (60 atoms): 89 s on 16 vCPUs (AMD EPYC).", "r²SCAN+rVV10 potentials and edges of a bulk crystal in our DFT code, 2 runs (4 to 9 atoms): 6 to 9 s each on 16 vCPUs (AMD EPYC).", "HSE06 band edges of a bulk crystal in our DFT code, 2 runs (4 to 9 atoms): 17 to 26 s each on 16 vCPUs (AMD EPYC, Intel Xeon).", "r²SCAN+rVV10 relaxation of a slab in our DFT code, 3 runs (24 to 60 atoms): 24 to 204 s each on 16 vCPUs (Intel Xeon).", "r²SCAN+rVV10 single point of a slab in our DFT code, 3 runs (24 to 60 atoms): 23 to 264 s each on 16 vCPUs (AMD EPYC, Intel Xeon)."]}